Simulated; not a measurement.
{"formula": "FrBiO2", "space_group": "C2/c", "property": "effective masses", "method": {"name": "r²SCAN+rVV10 without spin–orbit coupling or phonons, as the bare bands' conductivity masses, averaged over each edge's carriers at 300 K", "program": "The DFT code and BoltzTraP2 26.3.1"}, "notes": ["A carrier's mass is the harmonic mean over directions.", "The distance to the next band is the least at one k-point, among the states within 0.1 eV of the edge.", "Spin–orbit coupling on its heavy atoms can change the masses markedly.", "Coordinates of k are in the reciprocal axes of the conventional cell.", "The remaining notes are on the crystal's structure and ground state.", "Nearly all the compounds of Fr from which the hull is built are copies of like elements' compounds, so a missing competing phase is likelier than usual.", "Without spin–orbit coupling, a wide gap in r²SCAN+rVV10 of an oxide of Bi is typically within about 10% of the measured edge of absorption."], "caution": "Some of these results are doubtful; see the notes after them.", "structure": {"cell": {"a": 8.284, "b": 9.459, "c": 5.95, "beta": 121.79}, "sites": [["Fr", "4e", 0, 0.1431, 0.25], ["Bi", "4e", 0, 0.5872, 0.25], ["O", "8f", 0.1738, 0.4478, 0.2033]], "relaxed_in": "r²SCAN+rVV10", "starting_structure": "a guess, made by putting other elements into another crystal's structure, with its cell estimated from like compounds, by learned potentials and a fit to DFT's volumes"}, "values": {"electron_mass_mₑ": 0.87, "electron_masses_by_direction_mₑ": {"at 8° from c": 0.68, "at 8° from the normal to the bc plane": 0.9, "along b": 1.2}, "electron_density_of_states_mass_mₑ": 2.6, "effective_density_of_conduction_states_at_300_K_per_cm3": 1e+20, "conduction_bottom_at": "zone-boundary point k = (0.5, 0.5, 0)", "distance_to_the_next_conduction_band_eV": 0.67, "hole_mass_mₑ": 3.2, "hole_masses_by_direction_mₑ": {"at 18° from c": 1.5, "along b": 5.4, "at 18° from the normal to the bc plane": 12}, "hole_density_of_states_mass_mₑ": 5.2, "effective_density_of_valence_states_at_300_K_per_cm3": 3e+20, "valence_top_at": "zone-boundary point k = (0, 1, 0)", "distance_to_the_next_valence_band_eV": 0.51}, "ground_state": {"method": "r²SCAN+rVV10", "program": "dft", "energy_above_hull_meV_per_atom": 0, "magnetic_order": "none"}, "notes_on_the_results": {"on_the_method": {"known_error": "We have no test on bands as narrow as its holes', whose masses depend strongly on the functional, and whose real carriers often hop as small polarons, while in our tests the electrons' masses of 12 semiconductors were 8% off HSE06's."}}, "run_times": {"this_property": ["r²SCAN+rVV10 single point with band energies (8 atoms, 48 k-points, bands at 76 k-points): 13 s on 4 vCPUs (AMD EPYC).", "r²SCAN+rVV10 single point with band energies, 4 runs (8 atoms, 48 k-points): from 11 s (bands at 320 k-points) to 27 s (bands at 288 k-points) on 16 vCPUs (Intel Xeon), summing to 75 s.", "BoltzTraP2, band interpolation and Boltzmann transport (8 atoms, 2 bands, 596 irreducible k-points): 5 s on 4 vCPUs (AMD EPYC).", "Together these used 21 vCPU-minutes."]}}